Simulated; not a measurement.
{"material": "amorphous Si₆₃La₃₇ oxide", "family": "silicate, aluminate and oxynitride glasses", "design": {"Al": 0, "Mg": 0, "Sr": 0, "La": 37, "Y": 0, "Sc": 0, "Ta": 0, "Ti": 0, "nitrogen": 0}, "nominal_atomic_percent": {"Si": 22.38, "La": 13.14, "O": 64.48}, "method": "One small cell of this glass, which a learned potential quenched from the melt. r²SCAN in the DFT code relaxed the atoms without spin, in a cell whose volume the potential had set, and HSE06 was run on the result. A gap lies between a cell's highest filled and lowest empty levels at Γ, so tail and defect states count. The formation energy is from the elements' crystals and O₂ and N₂ molecules, with no correction. The quench is many orders of magnitude faster than any real melt's, and the glass has no hydrogen or pores, so a deposited film may be denser or lighter. This composition may crystallise or unmix when it is really melted.", "check_against_measurements": "None of these values has been checked against measurements.", "atoms_in_the_cell": {"La": 10, "O": 49, "Si": 17}, "shows_crystalline_order": false, "formation_energy_ev_per_atom": -3.232, "r2scan_gap_ev": 4.642, "hse06_gap_ev": 5.8, "relaxation": {"converged": true, "steps": 8, "energy_change_ev": -0.106, "largest_force_left_ev_per_angstrom": 0.013}, "structure_from_the_learned_potential": {"cubic_cell_side_angstrom": 10.424, "positions_angstrom": {"La": [[5.7, 7.054, 10.228], [9.526, 3.636, 7.335], [9.469, 7.465, 8.462], [8.894, 3.596, 3.475], [1.146, 8.434, 4.343], [5.673, 1.385, 4.725], [7.753, 9.176, 3.514], [2.015, 8.911, 9.943], [2.111, 2.414, 5.098], [5.082, 7.87, 5.851]], "O": [[3.128, 0.096, 8.644], [8.012, 1.332, 4.405], [0.973, 3.791, 3.298], [5.967, 0.365, 2.51], [7.894, 5.982, 7.119], [10.091, 0.877, 1.607], [9.542, 1.607, 9.424], [9.404, 3.279, 0.951], [3.649, 0.601, 5.983], [3.675, 7.373, 9.037], [3.935, 2.525, 7.614], [9.068, 5.637, 1.517], [4.23, 7.214, 1.492], [3.013, 5.03, 7.963], [9.805, 7.422, 6.081], [5.598, 5.258, 6.13], [2.806, 3.153, 9.809], [7.435, 7.148, 4.784], [3.518, 8.145, 3.925], [7.559, 1.469, 0.771], [6.18, 9.644, 5.079], [7.635, 7.869, 1.375], [9.078, 1.01, 6.975], [6.061, 5.285, 8.838], [10.062, 7.716, 0.254], [6.594, 3.838, 4.016], [6.137, 8.382, 8.215], [2.91, 7.239, 6.453], [4.871, 1.981, 0.703], [5.862, 10.079, 10.283], [5.632, 0.566, 7.771], [1.404, 3.056, 7.446], [1.249, 7.025, 8.51], [1.546, 0.697, 3.639], [2.325, 6.037, 2.924], [9.785, 9.958, 4.853], [4.836, 5.944, 3.814], [9.223, 5.019, 5.196], [2.274, 1.321, 1.117], [9.745, 7.776, 2.961], [0.12, 9.691, 8.542], [7.993, 9.984, 8.805], [1.493, 9.345, 1.779], [3.206, 3.709, 1.862], [10.154, 2.346, 5.217], [4.168, 3.46, 4.722], [7.252, 3.441, 7.206], [1.077, 4.908, 0.865], [9.622, 5.01, 9.328]], "Si": [[9.366, 0.319, 8.408], [6.359, 9.884, 8.715], [6.608, 4.887, 7.401], [1.252, 0.47, 2.087], [8.596, 6.449, 5.633], [5.311, 4.601, 4.619], [3.329, 2.512, 0.753], [9.166, 7.31, 1.524], [3.992, 0.87, 7.557], [9.141, 1.718, 0.581], [9.297, 0.969, 5.333], [2.714, 6.632, 7.936], [6.033, 0.857, 0.992], [1.881, 4.604, 2.264], [9.95, 4.762, 0.443], [3.756, 6.875, 2.971], [2.762, 3.474, 8.24]]}}, "structure_relaxed_by_dft": {"cubic_cell_side_angstrom": 10.424, "positions_angstrom": {"La": [[5.664, 7.021, 10.224], [9.531, 3.66, 7.35], [9.415, 7.485, 8.49], [8.876, 3.583, 3.491], [1.146, 8.4, 4.395], [5.665, 1.362, 4.745], [7.758, 9.176, 3.505], [2.003, 8.904, 9.936], [2.103, 2.441, 5.078], [5.092, 7.825, 5.88]], "O": [[3.166, 0.112, 8.676], [8.018, 1.301, 4.419], [0.967, 3.788, 3.288], [5.968, 0.362, 2.502], [7.897, 5.971, 7.115], [10.111, 0.887, 1.615], [9.567, 1.6, 9.442], [9.419, 3.288, 0.96], [3.646, 0.635, 6.004], [3.644, 7.377, 9.002], [3.972, 2.549, 7.632], [9.079, 5.647, 1.555], [4.204, 7.197, 1.49], [2.997, 5.041, 7.936], [9.821, 7.387, 6.091], [5.595, 5.226, 6.112], [2.781, 3.16, 9.804], [7.437, 7.145, 4.778], [3.506, 8.129, 3.933], [7.584, 1.47, 0.8], [6.161, 9.609, 5.061], [7.672, 7.872, 1.326], [9.08, 1.062, 6.994], [6.03, 5.286, 8.801], [10.132, 7.69, 0.27], [6.59, 3.826, 3.987], [6.146, 8.383, 8.251], [2.856, 7.244, 6.425], [4.87, 1.996, 0.701], [5.868, 10.113, 10.283], [5.64, 0.552, 7.742], [1.422, 3.051, 7.426], [1.201, 7.019, 8.477], [1.565, 0.699, 3.644], [2.327, 6.016, 2.939], [9.817, 9.958, 4.923], [4.849, 5.933, 3.791], [9.216, 5.011, 5.18], [2.286, 1.321, 1.119], [9.75, 7.8, 2.971], [0.108, 9.697, 8.5], [7.989, 10.007, 8.795], [1.497, 9.34, 1.777], [3.202, 3.71, 1.855], [10.141, 2.36, 5.216], [4.162, 3.451, 4.7], [7.265, 3.428, 7.192], [1.078, 4.913, 0.859], [9.59, 5.02, 9.348]], "Si": [[9.367, 0.335, 8.412], [6.355, 9.898, 8.72], [6.605, 4.873, 7.383], [1.278, 0.464, 2.09], [8.595, 6.444, 5.629], [5.307, 4.585, 4.594], [3.322, 2.517, 0.744], [9.195, 7.327, 1.523], [4.001, 0.891, 7.578], [9.168, 1.732, 0.592], [9.305, 0.973, 5.352], [2.667, 6.64, 7.911], [6.036, 0.876, 0.997], [1.875, 4.599, 2.253], [9.943, 4.783, 0.458], [3.748, 6.863, 2.974], [2.772, 3.477, 8.226]]}}, "run_times": ["a learned potential's quench at 7 K/ps in LAMMPS, 4 melts to a run, 4 runs (397 atoms): 3,034 to 3,606 s each on 4 vCPUs (AMD EPYC).", "a learned potential's quench of 6 small cells in LAMMPS (79 atoms): 120 s on 4 vCPUs (AMD EPYC).", "r²SCAN relaxation, 6 runs (76 to 79 atoms): 37 to 114 s each on 16 vCPUs (Intel Xeon).", "r²SCAN single point, 6 runs (76 to 79 atoms): 9 to 19 s each on 16 vCPUs (Intel Xeon).", "HSE06 single point, 6 runs (76 to 79 atoms): 30 to 39 s each on 16 vCPUs (Intel Xeon)."]}